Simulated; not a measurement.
{"subject": "Segregation of Ga to the Σ3 (112)[1-10] symmetric tilt boundary of Mo (bcc)", "series": ["Guests at the Σ3 (112)[1-10] symmetric tilt boundary of Mo (bcc), in which the guest changes", "Ga at the grain boundaries of Mo (bcc), in which the boundary changes", "Ga at the Σ3 (112)[1-10] symmetric tilt boundary of bcc metals, in which the host changes"], "method": "Plane-wave PAW r²SCAN, at a cutoff of 450 eV, with no spin–orbit coupling, zero-point energy or entropy. The periodic cell has 120 sites and one guest for every 0.73 nm² of the boundary, 8.9 Å from its images. Its size is fixed, and its second boundary, whose atoms are held, is 12.9 Å away. The learned potential PET-MAD proposed forms at the boundary from 18 starts. r²SCAN relaxed 3 of those forms, mostly the likeliest to be lowest. The perfect crystal, in a cell of 128 sites, was searched likewise. The starts had the guest both on sites and in holes, and an atom that it replaces goes to the perfect crystal. A guest beside a vacancy wasn't tried, and a large one may lie lower there. Relaxations ran to 0.015 eV/Å, looser than the program's default, on 6 k-points with a Gaussian smearing of 0.25 eV. Each energy is a single point on 30 k-points, at a smearing of 0.15 eV, with a search for lower electronic states, extrapolated to no smearing. In those the program solves a few k-points and interpolates to the rest, which isn't its default, and the search's trials take a coarser mesh. The other cells' meshes are about as dense. The other methods are such single points on r²SCAN's lowest structures, scaled to their own volume of Mo: PBEsol (300 eV, lengths × 0.9932) and RPBE (300 eV, lengths × 1.008). Neighbours are an element's atoms up to 1.25 times as far as its nearest. A segregation energy is a form's energy less that of the guest's lowest form in the perfect crystal, so a negative one means that the boundary binds it. Whether the guest would dissolve or precipitate isn't tested.", "known_errors": "In our tests on 14 cases in metals, twice the area moved the lowest segregation energy by 0.04 eV on average (6% of the mean size, and at most 0.20 eV), and the change in the work of separation by 0.05 eV on average (5% of the mean size, and at most 0.39 eV). Harder searches on other potentials found a form over 0.05 eV lower, in the bulk or at the boundary, in none of 40 random cases, and on the faces in 1 of 40.", "lab_check": "This sort missed its lab check, of segregation energies in metals. Differences between guests' enthalpies in one metal were off by 0.43 eV, or 139% of their measured size. The median of three of our higher-energy boundaries stood for a polycrystal. Ours is the lowest site's energy at 0 K, while a measurement is made hot, and averages over many sites.", "clean_boundary": {"method": "r²SCAN", "crystal": "bcc", "sigma": 3, "disorientation_deg": 60.0, "energy_J_m2": 0.627, "excess_volume_A": 0.07, "work_of_separation_J_m2": 5.64, "roomiest_hole_radius_A": 1.95, "roomiest_hole_radius_in_the_bulk_A": 1.76, "repeat_in_coincidence_cells": 1, "found_by": "A search of 3,682 trials on interatomic potentials, ranked by the learned PET-MAD, varied the grains' slide, the boundary's number of atoms and its repeat, at the crystal's composition. r²SCAN relaxed the lowest candidates, and this is the lowest of those that ended soundly, or the simplest that ties with it."}, "in_the_perfect_crystal": [{"form": "in place of Mo", "r²SCAN": {"site_without_the_guest": {"neighbours": "14 Mo at a mean 2.91 Å", "Voronoi_volume_A3": 15.6}, "guest_to_neighbours_A": {"Mo": [2.76, 2.76, 2.76, 2.76, 2.76, 2.76, 2.76, 2.76, 3.11, 3.11, 3.11, 3.11, 3.11, 3.11]}, "guest_Voronoi_volume_A3": 15.9, "largest_move_of_the_host_A": 0.04, "guest_Bader_charge_e": -0.21}}], "at_the_boundary": [{"form": "in place of Mo, 1.4 Å from the plane", "such_places_per_nm2": 16.45, "r²SCAN": {"site_without_the_guest": {"neighbours": "13 Mo at a mean 2.89 Å", "Voronoi_volume_A3": 15.9}, "guest_to_neighbours_A": {"Mo": [2.69, 2.71, 2.72, 2.72, 2.76, 2.77, 2.81, 2.81, 3.04, 3.1, 3.1, 3.13, 3.13]}, "guest_Voronoi_volume_A3": 16.0, "largest_move_of_the_host_A": 0.07, "guest_Bader_charge_e": -0.26, "segregation_energy_eV": -0.18}}, {"form": "in place of Mo, on the plane (the roomiest site)", "such_places_per_nm2": 8.22, "r²SCAN": {"site_without_the_guest": {"neighbours": "14 Mo at a mean 2.94 Å", "Voronoi_volume_A3": 16.2}, "guest_to_neighbours_A": {"Mo": [2.74, 2.75, 2.76, 2.79, 2.79, 2.79, 2.8, 2.8, 3.1, 3.1, 3.11, 3.11, 3.2, 3.21]}, "guest_Voronoi_volume_A3": 16.3, "largest_move_of_the_host_A": 0.08, "guest_Bader_charge_e": -0.23, "segregation_energy_eV": -0.03}}, {"form": "in place of Mo, 2.6 Å from the plane (the tightest site)", "such_places_per_nm2": 16.45, "r²SCAN": {"site_without_the_guest": {"neighbours": "14 Mo at a mean 2.91 Å", "Voronoi_volume_A3": 15.6}, "guest_to_neighbours_A": {"Mo": [2.75, 2.75, 2.76, 2.76, 2.77, 2.77, 2.77, 2.78, 3.09, 3.09, 3.1, 3.1, 3.12, 3.15]}, "guest_Voronoi_volume_A3": 15.9, "largest_move_of_the_host_A": 0.06, "guest_Bader_charge_e": -0.22, "segregation_energy_eV": 0.07}}], "lowest_form": {"segregation_energy_eV": {"r²SCAN": -0.18, "PBEsol": -0.14, "RPBE": -0.16}, "agreement": "The methods agree on the sign. In r²SCAN, PBEsol and RPBE the boundary binds the guest. They span 0.04 eV, or 22% of the largest."}, "cohesion": {"method": "The cell is parted at the weakest cut that was found for the clean boundary (others may be as weak) by 13 Å of vacuum, with a dipole correction, and relaxed. The change in the work of separation is the guest's energy on the faces less that in its lowest form at the boundary (Rice and Wang's measure), so a positive one strengthens it and a negative one embrittles it. This is ideal brittle parting, with no plasticity, and it matters only as far as the guest gathers there. r²SCAN relaxed 2 of the potential's forms on the faces.", "lab_check": "This sort passed its lab check, of the sign of a guest's effect on cohesion in metals. Most of those measurements are loose, and the size of the change is unchecked.", "with_the_guest_in_its_lowest_form_on_or_just_under_either_face": {"form": "in place of Mo, in the outermost plane of a face", "r²SCAN": {"site_without_the_guest": {"neighbours": "8 Mo at a mean 2.80 Å"}, "guest_to_neighbours_A": {"Mo": [2.68, 2.73, 2.73, 2.75, 2.8, 3.02, 3.02, 3.09]}, "largest_move_of_the_host_A": 0.09, "guest_Bader_charge_e": -0.34, "change_in_work_function_eV": 0.07, "segregation_energy_eV": -1.4}, "change_in_work_of_separation_eV_per_guest": {"r²SCAN": -1.22, "PBEsol": -1.21, "RPBE": -1.18}, "at_this_coverage": {"r²SCAN": {"J_m2": -0.27, "percent_of_the_clean_work": -4.8}}, "agreement": "The methods agree on the sign. In r²SCAN, PBEsol and RPBE it lowers the work of separation of the boundary. They span 0.04 eV, or 3% of the largest."}, "with_the_guest_left_where_that_cut_finds_it": "the same form"}, "structure": {"about": "The lowest form at the boundary, relaxed in r²SCAN, in Å, from the guest outwards. The boundary is normal to z.", "cell": [[8.912, 0.0, 0.0], [4.456, 8.186, 0.0], [0.0, 0.0, 25.87]], "atoms": "Ga 0.00 0.00 0.00; Mo 0.00 -0.07 2.69; Mo 0.00 -0.95 -2.54; Mo -2.25 0.89 -1.24; Mo 2.25 0.89 -1.24; Mo 0.00 2.76 0.03; Mo 0.00 -2.77 0.03; Mo 2.23 -0.99 1.40; Mo -2.23 -0.99 1.40; Mo 0.00 1.77 -2.47; Mo 2.19 -1.83 -1.20; Mo -2.19 -1.84 -1.20; Mo 2.21 1.75 1.37; Mo -2.21 1.75 1.36; Mo 0.00 2.67 2.75; Mo 0.00 -2.81 2.76; Mo -2.23 -0.02 -3.79; Mo 2.24 -0.02 -3.79; Mo 2.23 3.61 -1.22; Mo -2.23 3.61 -1.23; Mo 0.00 -3.67 -2.51; Mo -4.46 -0.02 0.01; Mo 2.23 -3.70 1.40; Mo -2.23 -3.70 1.40; Mo 2.22 0.84 4.00; Mo -2.22 0.84 4.00; Mo 2.23 -1.89 3.99; Mo -2.23 -1.89 3.99; Mo -2.22 2.71 -3.79; Mo 2.22 2.71 -3.79; Mo 0.00 0.88 -5.09; Mo -2.23 -2.76 -3.79; Mo 2.24 -2.76 -3.79; Mo -4.45 -0.94 -2.51; Mo 4.45 2.73 0.03; Mo -4.46 -0.08 2.72; Mo -4.46 -2.73 0.03; Mo 0.00 -0.97 5.26; Mo 0.00 -1.85 -5.08; Mo 4.46 1.81 -2.51; Mo 0.00 1.75 5.27; Mo -2.23 3.56 4.00; Mo 2.23 3.56 4.00; Mo 4.45 2.64 2.73; Mo -4.46 -2.79 2.74; Mo 0.00 3.60 -5.06; Mo -4.45 -3.63 -2.50; Mo 0.00 -3.70 5.28; Mo 4.46 0.88 -5.08; Mo -2.23 -0.95 -6.37; Mo 2.23 -0.95 -6.37; Mo 2.23 -0.06 6.56; Mo -2.23 -0.06 6.56; Mo -4.46 -0.97 5.27; Mo -2.22 1.78 -6.37; Mo 2.23 1.78 -6.37; Mo -4.45 -1.85 -5.08; Mo 4.46 1.75 5.27; Mo -2.22 2.67 6.56; Mo 2.23 2.67 6.56; Mo -2.22 -2.79 6.56; Mo 2.23 -2.79 6.56; Mo 0.00 -0.05 -7.65; Mo 4.46 3.61 -5.08; Mo -2.22 -3.67 -6.37; Mo 2.23 -3.67 -6.37; Mo -4.46 -3.69 5.28; Mo 0.00 0.85 7.85; Mo 0.00 -1.88 7.85; Mo 0.00 2.69 -7.65; Mo 0.00 -2.78 -7.66; Mo 0.00 3.58 7.84; Mo -4.45 -0.05 -7.65; Mo 4.46 0.85 7.85; Mo -4.45 -1.88 7.85; Mo -2.22 0.88 -8.94; Mo 4.46 2.68 -7.65; Mo 2.23 0.88 -8.94; Mo -4.45 -2.78 -7.65; Mo -2.22 -1.85 -8.94; Mo 2.23 -1.85 -8.94; Mo -2.23 -0.97 9.14; Mo 2.23 -0.97 9.14; Mo -2.23 1.76 9.14; Mo 2.23 1.76 9.14; Mo 4.46 3.58 7.85; Mo -2.22 3.60 -8.94; Mo 2.23 3.60 -8.94; Mo -2.23 -3.70 9.14; Mo 2.23 -3.70 9.14; Mo 0.01 -0.96 -10.20; Mo 0.01 1.77 -10.20; Mo 0.00 -0.06 10.42; Mo 0.00 2.67 10.42; Mo 0.00 -2.79 10.42; Mo 0.01 -3.69 -10.20; Mo -4.45 -0.96 -10.20; Mo 4.46 1.77 -10.20; Mo -4.45 -0.06 10.42; Mo 4.46 2.67 10.42; Mo -4.45 -2.79 10.42; Mo -4.45 -3.69 -10.20; Mo -2.22 -0.03 -11.55; Mo 2.23 -0.03 -11.55; Mo -2.22 0.87 11.70; Mo 2.23 0.87 11.70; Mo -2.22 -1.86 11.71; Mo 2.23 -1.86 11.71; Mo -2.22 2.70 -11.55; Mo 2.23 2.70 -11.55; Mo -2.22 -2.76 -11.55; Mo 2.23 -2.76 -11.55; Mo -2.22 3.60 11.71; Mo 2.23 3.60 11.71; Mo 0.01 -0.96 -12.91; Mo 0.01 1.77 -12.91; Mo 0.01 -3.69 -12.91; Mo -4.45 -0.96 -12.91; Mo 4.46 1.77 -12.91; Mo -4.45 -3.69 -12.91"}, "run_times": ["relaxations with the learned potential PET-MAD, which propose the guest's sites, 3 runs (120 to 128 atoms): 56 to 129 s each on 16 vCPUs (AMD EPYC, Intel Xeon).", "r²SCAN relaxation, 9 runs (120 to 129 atoms): 177 to 1,671 s each on 8 vCPUs (AMD EPYC, AMD EPYC 9755, Intel Xeon).", "r²SCAN single point, with a search for lower electronic states, in the DFT code, 5 runs (120 to 128 atoms): 340 to 727 s each on 16 vCPUs (AMD EPYC, Intel Xeon).", "PBEsol stresses of the perfect crystal, for its lattice, in the DFT code (1 atoms): 5 s on 16 vCPUs (AMD EPYC).", "PBEsol single point, with a search for lower electronic states, in the DFT code, 4 runs (120 to 128 atoms): 144 to 467 s each on 16 vCPUs (AMD EPYC, Intel Xeon).", "RPBE stresses of the perfect crystal, for its lattice, in the DFT code (1 atoms): 4 s on 16 vCPUs (AMD EPYC).", "RPBE single point, with a search for lower electronic states, in the DFT code, 4 runs (120 to 128 atoms): 100 to 394 s each on 16 vCPUs (AMD EPYC, Intel Xeon).", "r²SCAN single point, with a search for lower electronic states, in the DFT code, 2 runs (120 atoms): 42 to 72 s each on one H100.", "r²SCAN relaxation, in which at least one calculation stopped for want of memory, 4 runs: 344 to 1,665 s each on 8 vCPUs (AMD EPYC, Intel Xeon).", "r²SCAN relaxation, 3 runs (120 to 121 atoms): 177 to 291 s each on 16 vCPUs (AMD EPYC).", "r²SCAN relaxation (120 atoms): 18 s on one H100.", "r²SCAN single point, with a search for lower electronic states, in the DFT code (120 atoms): 69 s on one H200.", "PBEsol single point, with a search for lower electronic states, in the DFT code (120 atoms): 31 s on one H100.", "PBEsol single point, with a search for lower electronic states, in the DFT code (120 atoms): 33 s on one H200.", "RPBE single point, with a search for lower electronic states, in the DFT code (120 atoms): 32 s on one H100.", "RPBE single point, with a search for lower electronic states, in the DFT code (120 atoms): 29 s on one H200."]}